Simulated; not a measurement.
{"material": "Pnma Ca₂Sn(100) on Pnma Sr₂Si(100)", "family": "junctions of semiconductors and insulators", "design": {"substrate": "Sr2Si", "film": "Ca2Sn", "fit": 1}, "method": "One abrupt interface between two stoichiometric slabs in vacuum, at 0 K, with the film strained to the substrate. Indices are on the axes of each space group's standard setting. Each crystal was relaxed beforehand in r²SCAN+rVV10 in VASP. The learned potential PET-MAD ranked its faces and endings, and with D3 chose the arrangement, and but for magnetic metals and some other magnets set the film's thinning and inner displacements and each slab's far face, which DFT holds as they are. r²SCAN+rVV10 in our DFT code (PAW, 480 eV, dipole correction) relaxed up to 6 Å on each side of the interface, and the same atoms of each slab alone, for up to three pairs of endings. The values are those of the pair with the highest work of separation less the cost of its two cuts, which is the potential's less what the bare slabs gain in DFT. Band edges are those of the unstrained bulk crystals in HSE06, plus any spin–orbit shift from r²SCAN in VASP, lined up by the atoms' potentials in each slab's middle, and followed to the interface along any field there.", "check_against_measurements": {"summary": "The valence offsets were compared with published measurements on 103 pairs, whatever face was measured, and the conduction offsets on 40, many of them derived from measured gaps. They were 0.91 and 0.93 eV off (root mean square). Half of the valence offsets were within 0.38 eV, but 19 missed by over 1 eV, and the worst by 3.9 eV. Sorted afterwards, those with a face that is said to be made neutral by a partly filled plane, or with a warning of a field, did no better than predicting no change, and those with a gap of over 6 eV were about 1.2 eV off. The work and the dipole are unchecked. About a fifth of the library was added after this comparison: most of its magnets, ordered alloys and semimetals, every crystal of over 24 atoms, and those with Pr, Nd or a noble gas.", "properties": {"valence offset": {"bar": "missed, with a mean error in a change of 0.92 eV, against a bar of 0.35 and 1.76 for predicting no change", "least_change_taken_as_resolved": "0.95 eV"}, "conduction offset": {"bar": "missed, with a mean error in a change of 0.70 eV, against a bar of 0.35 and 1.42 for predicting no change", "least_change_taken_as_resolved": "0.95 eV"}}}, "warnings": ["Nothing tests how far the two crystals would react in time, or whether this interface could be grown. Other faces, endings or oxygen contents can give very different values."], "substrate": {"formula": "Sr2Si", "space_group": "Pnma", "lattice_lengths_A": [8.091, 5.12, 9.56], "face": "(100)", "cells_in_the_ending": 1, "outer_planes_before_relaxing": "Sr, Sr at 1.1 Å, Si₂ at 1.9 Å, Sr at 2.7 Å", "on_the_relaxed_bare_face": "each element's outermost atom lies at a depth of 0.0 Å for Sr and 1.2 Å for Si", "hse06_gap_eV": 0.79, "r2scan_rvv10_gap_without_spin_orbit_coupling_eV": 0.59, "spin_orbit_coupling_included": true, "bare_ionisation_energy_eV": 2.44, "bare_electron_affinity_eV": 1.65}, "film": {"formula": "Ca2Sn", "space_group": "Pnma", "lattice_lengths_A": [7.907, 5.04, 9.531], "face": "(100)", "cells_in_the_ending": 1, "outer_planes_before_relaxing": "Ca, Ca at 1.1 Å, Sn₂ at 1.8 Å, Ca at 2.5 Å", "on_the_relaxed_bare_face": "each element's outermost atom lies at a depth of 0.0 Å for Ca and 1.2 Å for Sn", "note": "The lattice lengths are the unstrained crystal's, and the bare levels the strained film's.", "hse06_gap_eV": 0.38, "r2scan_rvv10_gap_without_spin_orbit_coupling_eV": 0.31, "spin_orbit_coupling_included": true, "bare_ionisation_energy_eV": 2.55, "bare_electron_affinity_eV": 2.17}, "fit": "1 cell of Ca₂Sn(100) on 1 of Sr₂Si(100), with [010] along [010], in 49.0 Å² and 72 atoms; the film is strained by +1.6% and +0.3% in the plane and −1.8% along its normal", "values": {"valence_offset_eV": 0.64, "conduction_offset_eV": 0.22, "work_of_separation_J_per_m2": 1.49, "shortest_distance_across_A": 3.13, "interface_dipole_eV": 0.75, "alignment": "staggered (type II), with the lower conduction edge in Sr₂Si and the higher valence edge in Ca₂Sn"}, "standard_errors": {}, "definitions": {"valence_offset_eV": "The film's valence edge less the substrate's.", "conduction_offset_eV": "The film's conduction edge less the substrate's.", "work_of_separation_J_per_m2": "The energy to part the interface into two relaxed slabs, with the film still strained.", "shortest_distance_across_A": "The shortest distance between an atom of the substrate and one of the film.", "interface_dipole_eV": "How far joining raises the film's levels against the substrate's, from where a common vacuum level puts them."}, "search": ["the learned potential PET-MAD, with D3's dispersion, relaxed 32 placings, and has a work of separation of 1.60 J/m² for this one", "Sr₂Si ends, before relaxing and in one cell of its face, in Sr, Sr at 1.1 Å, Si₂ at 1.9 Å, Sr at 2.7 Å", "Ca₂Sn ends, before relaxing and in one cell of its face, in Ca, Ca at 1.1 Å, Sn₂ at 1.8 Å, Ca at 2.5 Å"], "other_endings": [], "bonding": "shortest distance across 3.13 Å (Ca–Si, the film's atom first); contacts within 1.17 times their covalent radii and 0.7 Å of both atoms' shortest: Ca–Si 2.0 per nm² at 3.13 Å, Sn–Sr 6.1 per nm² at 3.32–3.45 Å, Ca–Sr 14.3 per nm² at 3.70–4.11 Å", "structure": {"cell_A": [[5.12, 0.0, 0.0], [0.0, 9.56, 0.0], [0.0, 0.0, 60.48]], "symbols": "Sr Sr Si Si Sr Sr Sr Sr Si Si Sr Sr Sr Sr Si Si Sr Sr Sr Sr Si Si Sr Sr Sr Sr Si Si Sr Sr Sr Sr Si Si Sr Sr Ca Ca Sn Sn Ca Ca Ca Ca Sn Sn Ca Ca Ca Ca Sn Sn Ca Ca Ca Ca Sn Sn Ca Ca Ca Ca Sn Sn Ca Ca Ca Ca Sn Sn Ca Ca", "substrate_atoms": 36, "positions_from_the_learned_potential_A": [[1.28, 7.68, 7.03], [1.28, 3.75, 7.52], [3.84, 5.83, 8.29], [1.28, 0.95, 8.72], [3.84, 8.96, 9.37], [3.85, 3.1, 10.35], [1.29, 6.44, 10.7], [1.28, 0.73, 11.87], [3.84, 8.58, 12.58], [1.28, 3.8, 12.63], [3.84, 5.52, 13.4], [3.84, 1.68, 14.47], [1.28, 7.88, 14.78], [1.28, 4.04, 15.86], [3.84, 5.76, 16.62], [1.28, 0.98, 16.68], [3.84, 8.82, 17.44], [3.84, 3.1, 18.52], [1.28, 6.46, 18.83], [1.28, 0.74, 19.9], [3.84, 8.58, 20.67], [1.28, 3.8, 20.72], [3.84, 5.52, 21.49], [3.84, 1.68, 22.56], [1.28, 7.88, 22.87], [1.28, 4.04, 23.95], [3.84, 5.76, 24.71], [1.28, 0.98, 24.77], [3.84, 8.84, 25.52], [3.84, 3.07, 26.55], [1.28, 6.49, 26.82], [1.27, 0.75, 28.01], [3.83, 8.64, 28.76], [1.28, 3.85, 28.74], [3.84, 5.58, 29.36], [3.84, 1.86, 30.47], [3.82, 1.81, 53.45], [3.83, 5.59, 52.89], [1.27, 3.64, 52.29], [3.83, 8.51, 51.91], [1.27, 0.55, 51.24], [1.27, 6.58, 50.35], [3.83, 2.99, 49.9], [3.83, 8.89, 48.76], [1.27, 1.04, 48.1], [3.83, 5.82, 48.13], [1.27, 4.12, 47.43], [1.27, 7.78, 46.34], [3.83, 1.83, 46.0], [3.83, 5.49, 44.91], [1.27, 3.78, 44.21], [3.83, 8.57, 44.25], [1.27, 0.71, 43.55], [1.27, 6.61, 42.46], [3.83, 2.99, 42.12], [3.83, 8.9, 41.03], [1.27, 1.04, 40.33], [3.83, 5.82, 40.36], [1.27, 4.12, 39.67], [1.27, 7.78, 38.57], [3.83, 1.83, 38.24], [3.83, 5.49, 37.15], [1.27, 3.78, 36.44], [3.83, 8.57, 36.49], [1.27, 0.71, 35.83], [1.27, 6.6, 34.7], [3.83, 2.99, 34.38], [3.83, 8.88, 33.3], [1.27, 1.06, 32.64], [3.83, 5.81, 32.66], [1.28, 4.14, 31.86], [1.28, 7.88, 30.77]], "relaxed_positions_A": [[1.28, 7.68, 7.03], [1.28, 3.75, 7.52], [3.84, 5.83, 8.29], [1.28, 0.95, 8.72], [3.84, 8.96, 9.37], [3.85, 3.1, 10.35], [1.29, 6.44, 10.7], [1.28, 0.73, 11.87], [3.84, 8.58, 12.58], [1.28, 3.8, 12.63], [3.84, 5.52, 13.4], [3.84, 1.68, 14.47], [1.28, 7.88, 14.78], [1.28, 4.04, 15.86], [3.84, 5.76, 16.62], [1.28, 0.98, 16.68], [3.84, 8.82, 17.44], [3.84, 3.1, 18.52], [1.28, 6.46, 18.83], [1.28, 0.74, 19.9], [3.84, 8.58, 20.67], [1.28, 3.8, 20.72], [3.84, 5.52, 21.49], [3.84, 1.68, 22.56], [1.28, 7.88, 22.87], [1.28, 4.04, 23.95], [3.84, 5.76, 24.71], [1.28, 0.98, 24.77], [3.84, 8.83, 25.52], [3.84, 3.07, 26.56], [1.28, 6.49, 26.85], [1.28, 0.74, 28.01], [3.84, 8.62, 28.73], [1.28, 3.83, 28.74], [3.84, 5.58, 29.36], [3.84, 1.83, 30.5], [3.83, 1.8, 53.54], [3.83, 5.58, 52.98], [1.27, 3.63, 52.38], [3.84, 8.51, 52.0], [1.28, 0.54, 51.33], [1.28, 6.58, 50.44], [3.84, 2.98, 49.99], [3.84, 8.88, 48.85], [1.28, 1.04, 48.19], [3.84, 5.81, 48.22], [1.28, 4.11, 47.52], [1.28, 7.77, 46.43], [3.84, 1.83, 46.1], [3.83, 5.48, 45.01], [1.27, 3.78, 44.3], [3.84, 8.56, 44.34], [1.27, 0.7, 43.64], [1.27, 6.6, 42.55], [3.84, 2.99, 42.21], [3.84, 8.89, 41.12], [1.28, 1.04, 40.42], [3.84, 5.81, 40.45], [1.28, 4.11, 39.76], [1.28, 7.77, 38.67], [3.84, 1.83, 38.33], [3.83, 5.48, 37.24], [1.27, 3.78, 36.53], [3.84, 8.56, 36.58], [1.27, 0.7, 35.89], [1.27, 6.57, 34.76], [3.83, 3.01, 34.43], [3.84, 8.88, 33.38], [1.28, 1.05, 32.68], [3.84, 5.82, 32.67], [1.28, 4.14, 31.85], [1.28, 7.89, 30.82]], "largest_force_eV_per_A": 0.037}, "run_times": ["structure search with the learned potential PET-MAD and D3 (72 atoms): 126 s on 16 vCPUs (AMD EPYC).", "r²SCAN+rVV10 potentials and edges of a bulk crystal in our DFT code, 2 runs (12 atoms): 6 to 7 s each on 16 vCPUs (AMD EPYC).", "HSE06 band edges of a bulk crystal in our DFT code, 2 runs (12 atoms): 10 to 13 s each on 16 vCPUs (AMD EPYC).", "r²SCAN+rVV10 relaxation of a slab in our DFT code, 3 runs (36 to 72 atoms): 46 to 217 s each on 16 vCPUs (AMD EPYC, Intel Xeon).", "r²SCAN+rVV10 single point of a slab in our DFT code, 3 runs (36 to 72 atoms): 21 to 76 s each on 16 vCPUs (AMD EPYC)."]}